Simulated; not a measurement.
{"formula": "Ca3AuSi3", "space_group": "C2/m", "property": "plasma frequency and Fermi velocity", "method": {"name": "r²SCAN", "program": "The DFT code and BoltzTraP2 26.3.1", "known_error": "In our tests on 28 metals, its plasma frequencies missed the measured ones by 13% in the median and were mostly too high, most of all in the magnets Fe and FeSn, at 1.7 and 2.6 times the measured."}, "notes": ["BoltzTraP2 interpolated the bands from 614 irreducible k-points. The sums over the Fermi surface are at 300 K, without spin–orbit coupling. The plasma frequency is Drude's, unscreened. All electrons are taken to have one mean free path λ, which isn't calculated. Correlations that make electrons heavier are left out."], "caution": "The crystal's structure or ground state is in some doubt; see the notes after the results.", "structure": {"cell": {"a": 10.727, "b": 4.42, "c": 14.437, "beta": 112.46}, "sites": [["Ca", "4i", 0.067, 0, 0.386], ["Ca", "4i", 0.0994, 0, 0.9231], ["Ca", "4i", 0.2564, 0, 0.2222], ["Au", "4i", 0.225, 0, 0.6214], ["Si", "4i", 0.385, 0, 0.4512], ["Si", "4i", 0.3963, 0, 0.9261], ["Si", "4i", 0.4486, 0, 0.7766]], "relaxed_in": "r²SCAN", "starting_structure": "a guess, made by putting other elements into a known structure and scaling its cell"}, "values": {"plasma_frequency_eV": 2.68, "rms_fermi_velocity_1e5_m_per_s": 5.35, "resistivity_times_mean_free_path_1e-16_ohm_m2": 37.8, "lowest_plasma_frequency_eV": 1.38, "highest_plasma_frequency_eV": 3.66, "resistivity_times_mean_free_path_along_best_axis_1e-16_ohm_m2": 21.7, "resistivity_times_mean_free_path_along_worst_axis_1e-16_ohm_m2": 142}, "ground_state": {"method": "r²SCAN", "program": "dft", "energy_above_hull_meV_per_atom": 6, "magnetic_order": "none"}, "notes_on_the_results": {"notes": ["The plasma frequency is 3.66 eV along b, 2.51 at 6° from a and 1.38 at 6° from the normal to the ab plane, with a root mean square of 2.68. On their own k-mesh, these sums have 0.22 states per eV and atom at the Fermi level.", "The resistivity times λ is 21.7 × 10⁻¹⁶ Ω m² along b, 38.2 at 5° from a and 142 at 5° from the normal to the ab plane, with a harmonic mean of 37.8.", "The remaining notes are on the crystal's structure and ground state.", "The crystal's relaxation moved far from the starting structure."]}, "run_times": {"this_property": ["r²SCAN single point with band energies, 5 runs (14 atoms, 144 k-points): from 11 s (bands at 82 k-points) to 32 s (bands at 614 k-points) on 16 vCPUs, summing to 2.2 min.", "BoltzTraP2, band interpolation and Boltzmann transport, 3 runs (14 atoms, 6 bands): from 3 s (82 irreducible k-points) to 4 s (614 irreducible k-points) on 4 vCPUs (AMD EPYC), summing to 10 s.", "Together these used 36 vCPU-minutes."]}}